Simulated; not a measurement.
{"series": "Adsorption of the chlorosilanes on α-cristobalite SiO₂(101) with 2.4 OSiMe₃ and 2.4 OH per nm², beyond DFT", "what_changes": "the number of Cl", "about": "These values are gathered from the members' own records, and the series may have further members that aren't given here. A pair of members is compared in the methods that have both. The methods disagree on it if two put it in opposite orders, each by more than any stated margin, and it's otherwise too close to tell if one is within that margin. Signs are counted likewise. A percentage is null where the mean size is within the margin. Agreement between methods doesn't show that they're right.", "quantities": [{"quantity": "adsorption energy, in eV", "methods_and_checks": ["Plane-wave PAW DFT, with one adsorbate in a periodic slab's cell. A learned potential proposed the poses, r²SCAN+rVV10 relaxed the best, and the other functionals took its lowest structure, which they relaxed again on metals and left as it was elsewhere, so another form may be lower in them. Each value is for the lowest structure found in which the adsorbate stays whole, counted from the clean slab and the free adsorbate, and is negative for binding. A member that reacted in every start, or in effect in its lowest structure, is missing. Reactions weren't searched for and no barrier was calculated, so a member with no remark on a lower product may be only metastable too. Members can also differ in their cell, as each one's coverage shows, and unlike surfaces in their slab's thickness and in how fully they're ended. The methods beyond DFT are single points on r²SCAN+rVV10's structures. The RPA takes the whole slab and PBEsol's orbitals, and rSE adds renormalised single excitations. A CCSD(T)-corrected value is RPA+rSE's on the slab, or failing that r²SCAN+rVV10's, plus CCSD(T)'s difference from it on a capped cluster."], "members": [{"member": "SiH4", "note": "0.6 per nm²; no bond to the surface, reaching below the outermost atoms; in r²SCAN+rVV10 its class is unchecked against measurements; in CCSD(T) its class is unchecked against measurements", "CCSD(T)-corrected": -0.26, "RPA+rSE": -0.27, "RPA": -0.17, "r²SCAN+rVV10": -0.28, "rev-vdW-DF2": -0.25, "RPBE-D3": -0.24, "HSE06-D3": -0.35, "ωB97M-V": -0.34}, {"member": "SiH2Cl2", "note": "0.6 per nm²; no bond to the surface, reaching below the outermost atoms; in r²SCAN+rVV10 its class is unchecked against measurements; its own record has a doubt; in CCSD(T) its class is unchecked against measurements", "CCSD(T)-corrected": -0.43, "RPA+rSE": -0.46, "RPA": -0.27, "r²SCAN+rVV10": -0.45, "rev-vdW-DF2": -0.38, "RPBE-D3": -0.35, "HSE06-D3": -0.54, "ωB97M-V": -0.56}, {"member": "SiCl4", "note": "0.6 per nm²; no bond to the surface; in r²SCAN+rVV10 its class is unchecked against measurements; its own record has a doubt; in CCSD(T) its class is unchecked against measurements", "CCSD(T)-corrected": -0.39, "RPA+rSE": -0.39, "RPA": -0.29, "r²SCAN+rVV10": -0.37, "rev-vdW-DF2": -0.34, "RPBE-D3": -0.36, "HSE06-D3": -0.46, "ωB97M-V": -0.44}], "agreement": {"margin": 0.05, "all methods": {"on_each_member's_sign": {"agree": 3, "disagree": 0}, "on_each_pair's_order": {"agree": 2, "disagree": 0, "too_close_to_tell": 1}}, "RPA+rSE against CCSD(T)-corrected": {"on_each_member's_sign": {"agree": 3, "disagree": 0}, "on_each_pair's_order": {"agree": 2, "disagree": 0, "too_close_to_tell": 1}, "mean_difference": -0.0133, "mean_absolute_difference_as_percent_of_the_mean_size": 3.7, "mean_absolute_difference_in_changes_between_members_as_percent_of_their_mean_size": 17.6}, "RPA against CCSD(T)-corrected": {"on_each_member's_sign": {"agree": 3, "disagree": 0}, "on_each_pair's_order": {"agree": 2, "disagree": 0, "too_close_to_tell": 1}, "mean_difference": 0.117, "mean_absolute_difference_as_percent_of_the_mean_size": 32.4, "mean_absolute_difference_in_changes_between_members_as_percent_of_their_mean_size": 41.2}, "r²SCAN+rVV10 against CCSD(T)-corrected": {"on_each_member's_sign": {"agree": 3, "disagree": 0}, "on_each_pair's_order": {"agree": 2, "disagree": 0, "too_close_to_tell": 1}, "mean_difference": -0.00667, "mean_absolute_difference_as_percent_of_the_mean_size": 5.6, "mean_absolute_difference_in_changes_between_members_as_percent_of_their_mean_size": 23.5}, "rev-vdW-DF2 against CCSD(T)-corrected": {"on_each_member's_sign": {"agree": 3, "disagree": 0}, "on_each_pair's_order": {"agree": 2, "disagree": 0, "too_close_to_tell": 1}, "mean_difference": 0.0367, "mean_absolute_difference_as_percent_of_the_mean_size": 10.2, "mean_absolute_difference_in_changes_between_members_as_percent_of_their_mean_size": 23.5}, "RPBE-D3 against CCSD(T)-corrected": {"on_each_member's_sign": {"agree": 3, "disagree": 0}, "on_each_pair's_order": {"agree": 2, "disagree": 0, "too_close_to_tell": 1}, "mean_difference": 0.0433, "mean_absolute_difference_as_percent_of_the_mean_size": 12.0, "mean_absolute_difference_in_changes_between_members_as_percent_of_their_mean_size": 35.3}, "HSE06-D3 against CCSD(T)-corrected": {"on_each_member's_sign": {"agree": 3, "disagree": 0}, "on_each_pair's_order": {"agree": 2, "disagree": 0, "too_close_to_tell": 1}, "mean_difference": -0.09, "mean_absolute_difference_as_percent_of_the_mean_size": 25.0, "mean_absolute_difference_in_changes_between_members_as_percent_of_their_mean_size": 23.5}, "ωB97M-V against CCSD(T)-corrected": {"on_each_member's_sign": {"agree": 3, "disagree": 0}, "on_each_pair's_order": {"agree": 2, "disagree": 0, "too_close_to_tell": 1}, "mean_difference": -0.0867, "mean_absolute_difference_as_percent_of_the_mean_size": 24.1, "mean_absolute_difference_in_changes_between_members_as_percent_of_their_mean_size": 47.1}}}]}